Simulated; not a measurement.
{"series": "Core-level shifts of the host's atoms around a guest on a site of Al next to Sc on a site of Al in wurtzite AlN", "what_changes": "the guest and the charge, and with them at times the shape or the kind of site", "about": "These values are gathered from the members' own records, and the series may have further members that aren't given here. A pair of members is compared in the methods that have both. The methods disagree on it if two put it in opposite orders, each by more than any stated margin, and it's otherwise too close to tell if one is within that margin. Signs are counted likewise. A percentage is null where the mean size is within the margin. Agreement between methods doesn't show that they're right.", "quantities": [{"quantity": "the N 1s shift of any N that is bonded to H, or else of the defect's own N, or else of the one whose bonds it changes most, or if our count of bonds finds none, of the one within 5.5 Å that has the largest initial-state shift, against its own site in the perfect crystal (or, if it's on none, the mean of the sites), in eV", "methods_and_checks": ["Each is a ΔSCF shift in VASP, with a whole core hole, on r²SCAN's structure in a cell of 160 sites, and is positive for a higher binding energy. A small v is a vacancy. This method missed its lab check: r²SCAN's shifts of hosts' atoms were a mean 56% off those measured for the same bonds at surfaces, at interfaces and in films, mostly too large at charged defects and too small at neutral ones, and its shifts of guests were 89% off. That of Si–H in silicon had the wrong sign, and no metal's line was checked."], "members": [{"member": "B_Al–Sc_Al(0)", "note": "The N is on or near a site of its own, 1.6 Å from the nearest part of the defect, and has 1 B at 1.62 Å, 2 Al at 1.91 to 1.92 Å and 1 Sc at 2.08 Å.", "r²SCAN": -0.15, "HSE06": -0.12, "PBEsol": -0.1}, {"member": "Be_Al–Sc_Al(-1)", "note": "The N is on or near a site of its own, 1.8 Å from the nearest part of the defect, and has 1 Be at 1.78 Å, 2 Al at 1.84 Å and 1 Sc at 2.01 Å.", "r²SCAN": -1.37, "HSE06": -1.36, "PBEsol": -1.28}, {"member": "Ca_Al–Sc_Al(-1)", "note": "The N is on or near a site of its own, 2.0 Å from the nearest part of the defect, and has 2 Al at 1.82 Å, 1 Sc at 2.00 Å and 1 Ca at 2.20 Å.", "r²SCAN": -1.63, "HSE06": -1.64, "PBEsol": -1.53}, {"member": "Ga_Al–Sc_Al(0)", "note": "The N is on or near a site of its own, 1.9 Å from the nearest part of the defect, and has 2 Al at 1.87 Å, 1 Ga at 1.93 Å and 1 Sc at 2.07 Å.", "r²SCAN": -0.21, "HSE06": -0.2, "PBEsol": -0.17}, {"member": "Ge_Al–Sc_Al(+1)", "note": "The N is on or near a site of its own, 1.8 Å from the nearest part of the defect, and has 1 Ge at 1.85 Å, 2 Al at 1.89 to 1.91 Å and 1 Sc at 2.08 Å.", "r²SCAN": 0.85, "HSE06": 0.88, "PBEsol": 0.84}, {"member": "Ge_Al–Sc_Al(-1)", "note": "The N is on or near a site of its own, 2.0 Å from the nearest part of the defect, and has 3 Al at 1.89 to 1.90 Å and 1 Ge at 1.99 Å.", "r²SCAN": -0.3, "HSE06": -0.27, "PBEsol": -0.3}, {"member": "Hf_Al–Sc_Al(+1)", "note": "The N is on or near a site of its own, 2.0 Å from the nearest part of the defect, and has 2 Al at 1.88 to 1.89 Å, 1 Hf at 2.01 Å and 1 Sc at 2.10 Å.", "r²SCAN": 0.44, "HSE06": 0.48, "PBEsol": 0.46}, {"member": "Li_Al–Sc_Al(-2)", "note": "The N is on or near a site of its own, 2.0 Å from the nearest part of the defect, and has 2 Al at 1.80 Å, 1 Sc at 1.96 Å and 1 Li at 2.05 Å.", "r²SCAN": -2.34, "HSE06": -2.37, "PBEsol": -2.23}, {"member": "Mg_Al–Sc_Al(-1)", "note": "The N is on or near a site of its own, 2.0 Å from the nearest part of the defect, and has 2 Al at 1.83 Å, 1 Sc at 2.00 Å and 1 Mg at 2.04 Å.", "r²SCAN": -1.44, "HSE06": -1.45, "PBEsol": -1.37}, {"member": "Sc_Al–Sc_Al(0)", "note": "The N is on or near a site of its own, 2.0 Å from the nearest part of the defect, and has 2 Al at 1.85 to 1.86 Å and 2 Sc at 2.03 to 2.06 Å. Another N shifts the other way, by +0.29 eV in r²SCAN.", "r²SCAN": -0.56, "HSE06": -0.55, "PBEsol": -0.5}], "agreement": {"margin": 0.1, "all methods": {"on_each_member's_sign": {"agree": 9, "disagree": 0, "too_close_to_tell": 1}, "on_each_pair's_order": {"agree": 42, "disagree": 0, "too_close_to_tell": 3}}, "HSE06 against r²SCAN": {"on_each_member's_sign": {"agree": 10, "disagree": 0}, "on_each_pair's_order": {"agree": 42, "disagree": 0, "too_close_to_tell": 3}, "mean_difference": 0.011, "mean_absolute_difference_as_percent_of_the_mean_size": 2.3, "mean_absolute_difference_in_changes_between_members_as_percent_of_their_mean_size": 2.2}, "PBEsol against r²SCAN": {"on_each_member's_sign": {"agree": 9, "disagree": 0, "too_close_to_tell": 1}, "on_each_pair's_order": {"agree": 42, "disagree": 0, "too_close_to_tell": 3}, "mean_difference": 0.053, "mean_absolute_difference_as_percent_of_the_mean_size": 5.9, "mean_absolute_difference_in_changes_between_members_as_percent_of_their_mean_size": 4.2}}}]}